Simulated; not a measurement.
{"material": "Cmcm NiB(010) on R3m Sb₂TeSe₂(0001)", "family": "metals on semiconductors and insulators", "design": {"substrate": "Sb2TeSe2", "film": "NiB", "fit": 1}, "method": "One abrupt interface between two stoichiometric slabs in vacuum, at 0 K, with the film strained to the substrate. Indices are on the axes of each space group's standard setting. Each crystal was relaxed beforehand in r²SCAN+rVV10 in VASP. The learned potential PET-MAD ranked its faces and endings, and with D3 chose the arrangement, and but for magnetic metals and some other magnets set the film's thinning and inner displacements and each slab's far face, which DFT holds as they are. r²SCAN+rVV10 in our DFT code (PAW, 480 eV, dipole correction) relaxed up to 6 Å on each side of the interface, and the same atoms of each slab alone, for up to three pairs of endings. The values are those of the pair with the highest work of separation less the cost of its two cuts, which is the potential's less what the bare slabs gain in DFT. Band edges are those of the unstrained bulk crystals in HSE06, plus any spin–orbit shift, lined up by the atoms' potentials in each slab's middle, and followed to the interface along any field there. The spin–orbit shifts of Sb₂TeSe₂ are HSE06's own, on that build. They're how far the whole zone's edges move, against the mean potential, when the coupling is turned on. A bare slab's levels follow its field only until a band edge reaches the Fermi level, but the dipole follows it all the way, as the joined cell's levels do.", "check_against_measurements": {"summary": "The barriers were compared with published measurements on 249 pairs, whatever face was measured and with a pair's two barriers related by its measured gap, and were 0.45 eV off for electrons and 0.53 for holes (root mean square), with the largest misses on wide gaps. Their differences between two substrates under one metal beat predicting none, though for electrons only narrowly without the gaps of over 5 eV, but those between two metals on one substrate didn't: they were 0.44 eV off against 0.38, though 70% of those measured at 0.2 eV or more had the right sign. The works were compared with those of 62 pairs, mostly from liquid drops on ceramics or glass and then raised by 28% (the median by which the solid metals' calculated surface energies exceed their liquids' measured surface tensions), and were 0.76 J/m² too high on average, most of all on nitrides, SiC and diamond, and their differences were worse than predicting none (1.04 against 0.54 J/m²). The dipole is unchecked. Where two metals' barriers were calculated to differ by 0.65 eV or more, the measured difference was typically a third of that, so a ranking of metals is the calculation's, and may not hold in real contacts. The 25 electron barriers that were calculated at 0.6 eV or less, with 1.5 eV or more for holes, were 0.5 eV too low on average. About a fifth of the library was added after this comparison: most of its magnets, ordered alloys and semimetals, every crystal of over 24 atoms, and those with Pr, Nd or a noble gas. Eleven electron barriers with those metals, seven of them Cr's, were then 0.77 eV off, or 0.43 without Cr on BN, which was 2.2 eV too low. Three more were stopped unfinished.", "properties": {"electron barrier": {"bar": "missed, with an error in a change of substrate of 0.63 eV, against a bar of 0.40 and 1.31 for predicting no change", "least_change_taken_as_resolved": "0.65 eV"}, "hole barrier": {"bar": "missed, with an error in a change of substrate of 0.80 eV, against a bar of 0.40 and 1.71 for predicting no change", "least_change_taken_as_resolved": "0.8 eV"}}, "failed": {"a barrier's change between two metals on one substrate": "an error of 0.44 eV, against a bar of 0.40 and 0.38 for predicting no change", "work of separation": "an error in a change of 1.04 J/m², against a bar of 0.45 and 0.54 for predicting no change"}}, "known_limit": "Against measurements of liquid metals on crystals with a gap, this method's works of separation did worse than predicting no change. They are those of ideal, clean faces, and can be many times the measured ones, above all on diamond, SiC and nitrides. Our DFT code often warns that a k-mesh, which is shifted off Γ, lacks the crystal's symmetry. For 107 bulk crystals with that warning, the HSE06 gaps were within 0.1 eV of VASP's. Its effect on the slabs is untested.", "warnings": ["Nothing tests how far the two crystals would react in time, or whether this interface could be grown. Other faces, endings or oxygen contents can give very different values."], "caution": "Some of these results are doubtful; see the notes after them.", "substrate": {"formula": "Sb2TeSe2", "space_group": "R3m", "lattice_lengths_A": [4.113, 4.113, 29.757], "face": "(0001)", "cells_in_the_ending": 1, "outer_planes_before_relaxing": "Te, Sb at 1.8 Å", "on_the_relaxed_bare_face": "each element's outermost atom lies at a depth of 0.0 Å for Te, 1.8 Å for Sb and 3.6 Å for Se", "hse06_gap_eV": 0.33, "r2scan_rvv10_gap_without_spin_orbit_coupling_eV": 0.57, "spin_orbit_coupling_included": true, "bare_ionisation_energy_eV": null, "bare_electron_affinity_eV": null}, "film": {"formula": "NiB", "space_group": "Cmcm", "lattice_lengths_A": [2.908, 7.304, 2.959], "face": "(010)", "cells_in_the_ending": 1, "outer_planes_before_relaxing": "Ni, B at 0.6 Å, B at 1.6 Å, Ni at 2.1 Å", "on_the_relaxed_bare_face": "each element's outermost atom lies at a depth of 0.0 Å for Ni and 0.4 Å for B", "note": "The lattice lengths are the unstrained crystal's, and the bare levels the strained film's.", "bare_work_function_eV": 5.14}, "fit": "5 cells of NiB(010) on 3 of Sb₂TeSe₂(0001), with [10-1] along [1-210], in 44.0 Å² and 105 atoms; the film is strained by +3.2% and −1.0% in the plane and −0.7% along its normal", "values": {"electron_barrier_eV": null, "hole_barrier_eV": null, "work_of_separation_J_per_m2": 0.69, "shortest_distance_across_A": 2.58, "interface_dipole_eV": null}, "standard_errors": {"electron_barrier_eV": null, "hole_barrier_eV": null, "interface_dipole_eV": null}, "definitions": {"electron_barrier_eV": "The substrate's conduction edge less the Fermi level.", "hole_barrier_eV": "The Fermi level less the substrate's valence edge.", "work_of_separation_J_per_m2": "The energy to part the interface into two relaxed slabs, with the film still strained.", "shortest_distance_across_A": "The shortest distance between an atom of the substrate and one of the film.", "interface_dipole_eV": "How far joining raises the film's levels against the substrate's, from where a common vacuum level puts them.", "standard_errors": "Rough allowances for tied endings, a field in a slab, charge in r²SCAN's bands or a semimetal's gap on the k-mesh. They aren't statistical, and leave out the method's own error."}, "search": ["the learned potential PET-MAD, with D3's dispersion, relaxed 32 placings, and has a work of separation of 0.87 J/m² for this one", "Sb₂TeSe₂ ends, before relaxing and in one cell of its face, in Te, Sb at 1.8 Å", "NiB ends, before relaxing and in one cell of its face, in Ni, B at 0.6 Å, B at 1.6 Å, Ni at 2.1 Å"], "other_endings": [], "bonding": "shortest distance across 2.58 Å (Ni–Te, the film's atom first); contacts within 1.17 times their covalent radii and 0.7 Å of both atoms' shortest: Ni–Te 9.1 per nm² at 2.58–2.77 Å", "structure": {"cell_A": [[4.113, 0.0, 0.0], [-2.057, 10.687, 0.0], [0.0, 0.0, 51.84]], "symbols": "Se Sb Se Sb Te Se Sb Se Sb Te Se Sb Se Sb Te Se Sb Se Sb Te Se Sb Se Sb Te Se Sb Se Sb Te Se Sb Se Sb Te Se Sb Se Sb Te Se Sb Se Sb Te Ni B B Ni Ni B B Ni Ni B B Ni Ni B B Ni Ni B B Ni Ni B B Ni Ni B B Ni Ni B B Ni Ni B B Ni Ni B B Ni Ni B B Ni Ni B B Ni Ni B B Ni Ni B B Ni Ni B B Ni", "substrate_atoms": 45, "positions_from_the_learned_potential_A": [[0.01, 2.37, 6.71], [2.06, 3.56, 8.21], [2.06, 1.19, 10.04], [0.0, 2.37, 11.89], [0.0, 0.0, 13.66], [2.06, 1.19, 16.65], [-0.0, 2.37, 18.15], [0.0, 0.0, 19.96], [2.06, 1.19, 21.81], [0.0, 2.37, 23.58], [0.0, 0.0, 26.56], [2.06, 1.19, 28.07], [0.08, 2.38, 29.89], [-2.03, 10.63, 31.74], [1.99, 1.15, 33.53], [2.06, 5.94, 6.71], [0.0, 7.12, 8.21], [0.01, 4.75, 10.04], [2.06, 5.94, 11.89], [2.06, 3.56, 13.66], [0.0, 4.75, 16.65], [2.06, 5.94, 18.15], [2.06, 3.56, 19.96], [0.0, 4.75, 21.81], [2.06, 5.94, 23.58], [2.06, 3.56, 26.56], [-0.0, 4.75, 28.07], [2.02, 5.95, 29.89], [1.98, 3.54, 31.76], [0.1, 4.74, 33.61], [0.01, 9.5, 6.71], [-2.05, 10.69, 8.21], [2.06, 8.31, 10.04], [0.0, 9.5, 11.89], [0.0, 7.12, 13.66], [2.06, 8.31, 16.65], [-0.0, 9.5, 18.15], [0.0, 7.12, 19.96], [2.06, 8.31, 21.81], [0.0, 9.5, 23.58], [0.0, 7.12, 26.56], [2.06, 8.31, 28.07], [-0.05, 9.49, 29.86], [0.1, 7.11, 31.8], [2.06, 8.34, 33.64], [2.2, 8.33, 45.13], [2.2, 6.19, 44.73], [1.17, 7.26, 43.71], [1.17, 5.11, 43.11], [1.17, 7.25, 41.63], [1.17, 5.12, 41.07], [0.13, 6.18, 40.09], [2.19, 6.19, 39.53], [2.19, 8.33, 38.05], [2.18, 6.18, 37.44], [1.13, 7.23, 36.49], [1.14, 5.12, 35.99], [0.14, 1.92, 45.13], [-1.92, 10.46, 44.73], [3.22, 0.84, 43.71], [1.17, 9.39, 43.11], [3.22, 0.84, 41.63], [1.17, 9.39, 41.07], [0.14, 10.46, 40.08], [-1.91, 10.46, 39.52], [0.16, 1.9, 38.04], [-1.91, 10.45, 37.4], [3.25, 0.85, 36.48], [1.2, 9.3, 35.97], [0.14, 10.47, 45.13], [0.14, 8.32, 44.73], [-0.89, 9.39, 43.71], [-0.89, 7.25, 43.11], [-0.89, 9.39, 41.63], [-0.89, 7.25, 41.07], [2.19, 8.32, 40.08], [0.14, 8.33, 39.53], [0.16, 10.46, 38.02], [0.13, 8.31, 37.44], [-0.86, 9.4, 36.47], [-0.94, 7.27, 36.0], [0.14, 6.19, 45.13], [0.14, 4.05, 44.73], [-0.89, 5.12, 43.71], [3.22, 2.98, 43.11], [-0.89, 5.11, 41.63], [3.22, 2.98, 41.07], [2.19, 4.05, 40.09], [0.13, 4.04, 39.53], [0.12, 6.17, 38.04], [0.12, 4.04, 37.45], [-0.91, 5.11, 36.49], [3.23, 2.99, 36.01], [2.2, 4.05, 45.13], [2.2, 1.91, 44.73], [1.17, 2.98, 43.71], [1.17, 0.84, 43.11], [1.17, 2.98, 41.63], [1.17, 0.84, 41.07], [0.14, 1.91, 40.09], [2.2, 1.91, 39.53], [2.18, 4.06, 38.05], [2.22, 1.92, 37.45], [1.17, 2.98, 36.5], [1.2, 0.86, 35.97]], "relaxed_positions_A": [[0.01, 2.37, 6.71], [2.06, 3.56, 8.21], [2.06, 1.19, 10.04], [0.0, 2.37, 11.89], [0.0, 0.0, 13.66], [2.06, 1.19, 16.65], [0.0, 2.37, 18.15], [0.0, 0.0, 19.96], [2.06, 1.19, 21.81], [0.0, 2.37, 23.58], [0.0, 0.0, 26.56], [2.06, 1.19, 28.07], [0.06, 2.38, 29.93], [-2.02, 10.62, 31.73], [1.99, 1.16, 33.52], [2.06, 5.94, 6.71], [0.0, 7.12, 8.21], [0.01, 4.75, 10.04], [2.06, 5.94, 11.89], [2.06, 3.56, 13.66], [0.0, 4.75, 16.65], [2.06, 5.94, 18.15], [2.06, 3.56, 19.96], [0.0, 4.75, 21.81], [2.06, 5.94, 23.58], [2.06, 3.56, 26.56], [0.0, 4.75, 28.07], [2.05, 5.95, 29.92], [1.94, 3.55, 31.73], [0.05, 4.74, 33.62], [0.01, 9.5, 6.71], [-2.05, 10.69, 8.21], [2.06, 8.31, 10.04], [0.0, 9.5, 11.89], [0.0, 7.12, 13.66], [2.06, 8.31, 16.65], [0.0, 9.5, 18.15], [0.0, 7.12, 19.96], [2.06, 8.31, 21.81], [0.0, 9.5, 23.58], [0.0, 7.12, 26.56], [2.06, 8.31, 28.07], [-0.05, 9.49, 29.87], [0.09, 7.11, 31.81], [2.07, 8.32, 33.68], [2.19, 8.34, 45.15], [2.19, 6.19, 44.75], [1.16, 7.26, 43.74], [1.16, 5.12, 43.13], [1.16, 7.26, 41.65], [1.16, 5.12, 41.1], [0.13, 6.19, 40.11], [2.18, 6.2, 39.54], [2.18, 8.33, 38.05], [2.17, 6.19, 37.44], [1.12, 7.24, 36.5], [1.14, 5.12, 35.97], [0.13, 1.92, 45.15], [-1.92, 10.47, 44.75], [3.22, 0.85, 43.74], [1.16, 9.4, 43.13], [3.21, 0.85, 41.65], [1.16, 9.4, 41.1], [0.13, 10.47, 40.11], [-1.92, 10.46, 39.53], [0.15, 1.91, 38.06], [-1.91, 10.47, 37.42], [3.24, 0.86, 36.48], [1.17, 9.35, 35.99], [0.13, 10.47, 45.15], [0.13, 8.33, 44.75], [-0.9, 9.4, 43.74], [-0.9, 7.26, 43.13], [-0.9, 9.4, 41.65], [-0.9, 7.26, 41.1], [2.19, 8.33, 40.11], [0.13, 8.33, 39.53], [0.14, 10.48, 38.04], [0.12, 8.32, 37.45], [-0.88, 9.41, 36.49], [-0.94, 7.28, 35.99], [0.13, 6.2, 45.15], [0.13, 4.06, 44.75], [-0.9, 5.13, 43.74], [3.22, 2.98, 43.13], [-0.9, 5.12, 41.65], [3.22, 2.99, 41.1], [2.19, 4.06, 40.12], [0.13, 4.05, 39.54], [0.12, 6.18, 38.06], [0.12, 4.06, 37.46], [-0.92, 5.12, 36.5], [3.22, 3.0, 36.02], [2.19, 4.06, 45.15], [2.19, 1.92, 44.75], [1.16, 2.99, 43.74], [1.16, 0.85, 43.13], [1.16, 2.98, 41.65], [1.16, 0.85, 41.1], [0.13, 1.91, 40.11], [2.2, 1.92, 39.54], [2.18, 4.06, 38.07], [2.21, 1.92, 37.46], [1.16, 2.99, 36.51], [1.19, 0.88, 35.96]], "largest_force_eV_per_A": 0.01}, "notes_on_the_results": {"warnings": ["The slab of Sb₂TeSe₂ carries a field. The values are less sure for that.", "In the slab of Sb₂TeSe₂, the elements' potentials have shifted from the bulk's by amounts that differ by 0.32 eV, and their mean places its edges.", "Alone, the slab of Sb₂TeSe₂ has states deep in its gap, as a face that isn't fully reconstructed does. Its bare levels, the dipole and the work may therefore be far from a real surface's, and so may the line-up where the crystals hardly bond.", "Spin–orbit coupling may close or invert Sb₂TeSe₂'s gap, so its edges may be out by a few tenths of an eV.", "The comparison with measurements had no search of the whole zone, and took every spin–orbit shift from r²SCAN, so it doesn't test how the edges of Sb₂TeSe₂ are found here."], "why_null": "Values of bare_ionisation_energy_eV, bare_electron_affinity_eV, electron_barrier_eV, hole_barrier_eV and interface_dipole_eV that aren't known to be sound are left out."}, "run_times": ["structure search with the learned potential PET-MAD and D3 (105 atoms): 115 s on 16 vCPUs (AMD EPYC).", "r²SCAN+rVV10 potentials and edges of a bulk crystal in our DFT code (5 atoms): 6 s on 16 vCPUs (AMD EPYC).", "HSE06 band edges of a bulk crystal in our DFT code (5 atoms): 21 s on 16 vCPUs (Intel Xeon).", "r²SCAN+rVV10 relaxation of a slab in our DFT code, 3 runs (45 to 105 atoms): 60 to 289 s each on 16 vCPUs (Intel Xeon).", "r²SCAN+rVV10 single point of a slab in our DFT code, 3 runs (45 to 105 atoms): 70 to 810 s each on 16 vCPUs (Intel Xeon).", "HSE06 band edges of Sb₂TeSe₂, at listed points and over the zone, in our DFT code (5 atoms): 22 s on 16 vCPUs (Intel Xeon).", "HSE06 band edges of Sb₂TeSe₂ over the zone, without and with spin–orbit coupling, each started from r²SCAN, in our DFT code (5 atoms): 251 s on 16 vCPUs (Intel Xeon)."]}